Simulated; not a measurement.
{"formula": "LaYSb", "space_group": "I4/mmm", "property": "Bader charges", "method": {"name": "r²SCAN+rVV10, with Bader's analysis of the density", "program": "our DFT code", "known_error": "In our tests on over 100 crystals, our DFT code's and VASP's mean charges of an element differed by 0.01 e in the median, and by about 0.3 e at most, in perchlorates, where our DFT code's match a calculation with all the electrons."}, "notes": ["A Bader charge is not an oxidation state: in a salt it's usually smaller, and in an alloy it also counts how the atoms share the space.", "Our own script averages the atoms' charges, and gives any maximum of the density on a bond between two like atoms of a non-metal or metalloid to those atoms.", "Electrons between the atoms, as in an electride, count as an atom's unless the density has a maximum there.", "The values leave out spin–orbit coupling.", "The remaining notes are on the crystal's structure and ground state.", "r²SCAN+rVV10 can give a metal moments that are too large, or that the real one lacks, and can choose the wrong order."], "structure": {"cell": {"a": 4.608, "c": 17.597}, "sites": [["La", "4e", 0, 0, 0.1789], ["Y", "4c", 0, 0.5, 0], ["Sb", "4e", 0, 0, 0.3714]], "relaxed_in": "r²SCAN+rVV10", "starting_structure": "a guess, made by putting other elements into another crystal's structure, and relaxing or resizing it with learned potentials"}, "values": {"mean_charges_e": {"La": 1.21, "Y": 0.83, "Sb": -2.04}, "mean_basin_volumes_Å3": {"La": 28.2, "Y": 22.7, "Sb": 42.6}}, "ground_state": {"method": "r²SCAN+rVV10", "program": "our DFT code", "energy_above_hull_meV_per_atom": 2, "magnetic_order": "ferromagnetic"}, "run_times": {"this_property": ["Our DFT code, r²SCAN+rVV10 single point with Bader charges (6 atoms, 512 k-points, spin-polarised): 85 s on 4 vCPUs (AMD EPYC)."]}}